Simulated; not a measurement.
{"series": "Core-level shifts of the host's atoms around a guest on a site of La next to N on a site of O in hexagonal La₂O₃", "what_changes": "the guest and the charge, and with them at times the shape or the kind of site", "about": "These values are gathered from the members' own records, and the series may have further members that aren't given here. A pair of members is compared in the methods that have both. The methods disagree on it if two put it in opposite orders, each by more than any stated margin, and it's otherwise too close to tell if one is within that margin. Signs are counted likewise. A percentage is null where the mean size is within the margin. Agreement between methods doesn't show that they're right.", "quantities": [{"quantity": "the O 1s shift of any O that is bonded to H, or else of the defect's own O, or else of the one whose bonds it changes most, or if our count of bonds finds none, of the one within 5.5 Å that has the largest initial-state shift, against its own site in the perfect crystal (or, if it's on none, the mean of the sites), in eV", "methods_and_checks": ["Each is a ΔSCF shift in VASP, with a whole core hole, on r²SCAN's structure in a cell of 120 sites, and is positive for a higher binding energy. A small v is a vacancy. This method missed its lab check: r²SCAN's shifts of hosts' atoms were a mean 56% off those measured for the same bonds at surfaces, at interfaces and in films, mostly too large at charged defects and too small at neutral ones, and its shifts of guests were 89% off. That of Si–H in silicon had the wrong sign, and no metal's line was checked."], "members": [{"member": "Al_La–N_O(-1)", "note": "The O is on or near a site of its own, 1.8 Å from the nearest part of the defect, and has 1 Al at 1.82 Å and 3 La at 2.52 to 2.61 Å. The site of O that holds N is of kind 2 of 2, which has 4 La at 2.37 to 2.45 Å in the perfect crystal.", "r²SCAN": 0.18, "HSE06": 0.17, "PBEsol": 0.12}, {"member": "Ge_La–N_O(+2)", "note": "The O is on or near a site of its own, 1.5 Å from the nearest part of the defect, and has 1 N at 1.52 Å and 5 La at 2.65 to 2.90 Å. The empty site of O is of kind 2 of 2, which has 4 La at 2.37 to 2.45 Å in the perfect crystal.", "r²SCAN": 2.51, "HSE06": 2.53, "PBEsol": 2.45}, {"member": "Ge_La–N_O(0)", "note": "The O is on or near a site of its own, 1.8 Å from the nearest part of the defect, and has 1 Ge at 1.81 Å and 3 La at 2.57 to 2.71 Å. The site of O that holds N is of kind 2 of 2, which has 4 La at 2.37 to 2.45 Å in the perfect crystal.", "r²SCAN": 0.83, "HSE06": 0.86, "PBEsol": 0.74}, {"member": "Hf_La–N_O(-2)", "note": "The O is on or near a site of its own, 2.2 Å from the nearest part of the defect, and has 1 Hf at 2.23 Å, 4 La at 2.75 to 2.80 Å and 2 O at 2.81 Å. The site of O that holds N is of kind 2 of 2, which has 4 La at 2.37 to 2.45 Å in the perfect crystal.", "r²SCAN": 0.02, "HSE06": 0.01, "PBEsol": -0.03}, {"member": "Hf_La–N_O(0)", "note": "The O is on or near a site of its own, 2.0 Å from the nearest part of the defect, and has 1 Hf at 2.02 Å and 3 La at 2.47 to 2.65 Å. The site of O that holds N is of kind 2 of 2, which has 4 La at 2.37 to 2.45 Å in the perfect crystal.", "r²SCAN": 0.52, "HSE06": 0.55, "PBEsol": 0.47}], "agreement": {"margin": 0.1, "all methods": {"on_each_member's_sign": {"agree": 4, "disagree": 0, "too_close_to_tell": 1}, "on_each_pair's_order": {"agree": 10, "disagree": 0}}, "HSE06 against r²SCAN": {"on_each_member's_sign": {"agree": 4, "disagree": 0, "too_close_to_tell": 1}, "on_each_pair's_order": {"agree": 10, "disagree": 0}, "mean_difference": 0.012, "mean_absolute_difference_as_percent_of_the_mean_size": 2.5, "mean_absolute_difference_in_changes_between_members_as_percent_of_their_mean_size": 2.1}, "PBEsol against r²SCAN": {"on_each_member's_sign": {"agree": 4, "disagree": 0, "too_close_to_tell": 1}, "on_each_pair's_order": {"agree": 10, "disagree": 0}, "mean_difference": -0.062, "mean_absolute_difference_as_percent_of_the_mean_size": 7.6, "mean_absolute_difference_in_changes_between_members_as_percent_of_their_mean_size": 1.6}}}]}